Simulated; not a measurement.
{"formula": "Fr2KGdCl6", "space_group": "Fm-3m", "property": "Bader charges", "method": {"name": "r²SCAN+rVV10, with Bader's analysis of the density", "program": "our DFT code", "known_error": "In our tests on over 100 crystals, our DFT code's and VASP's mean charges of an element differed by 0.01 e in the median, and by about 0.3 e at most, in perchlorates, where our DFT code's match a calculation with all the electrons."}, "notes": ["A Bader charge is not an oxidation state: in a salt it's usually smaller, and in an alloy it also counts how the atoms share the space.", "Our own script averages the atoms' charges, and gives any maximum of the density on a bond between two like atoms of a non-metal or metalloid to those atoms.", "The values leave out spin–orbit coupling.", "The remaining notes are on the crystal's structure and ground state.", "Nearly all the compounds of Fr from which the hull is built are copies of like elements' compounds, so a missing competing phase is likelier than usual.", "The gap of a halide in r²SCAN+rVV10 is typically 25 to 35% too narrow, by our tests.", "With spin–orbit coupling a gap in r²SCAN+rVV10 is usually too narrow, so it needn't be nearer the real one than the gap without.", "r²SCAN+rVV10 can choose the wrong magnetic order, or give one to a crystal that really has none."], "caution": "The crystal's structure or ground state is in some doubt; see the notes after the results.", "values": {"mean_charges_e": {"Fr": 0.9, "K": 0.84, "Gd": 2.09, "Cl": -0.79}, "mean_basin_volumes_Å3": {"Fr": 46.7, "K": 18.9, "Gd": 15.7, "Cl": 36.3}}, "structure": {"cell": {"a": 11.166}, "sites": [["Fr", "8c", 0.25, 0.25, 0.25], ["K", "4a", 0, 0, 0], ["Gd", "4b", 0.5, 0.5, 0.5], ["Cl", "24e", 0.2629, 0, 0]], "relaxed_in": "r²SCAN+rVV10", "starting_structure": "a guess, made by putting other elements into another crystal's structure, with its cell estimated from like compounds, by learned potentials and a fit to DFT's volumes"}, "ground_state": {"method": "r²SCAN+rVV10", "program": "our DFT code", "energy_above_hull_meV_per_atom": 0, "magnetic_order": "ferromagnetic", "kind_of_order_is_decided_in_this_method": false}, "notes_on_the_results": {"notes": ["The remaining notes are on the crystal's structure and ground state.", "The magnetic order is undecided, since the lowest states are too close to rank with confidence. The spins lie 7.9 Å or more apart and hardly couple, so they would be paramagnetic at all but the lowest temperatures."]}, "run_times": {"this_property": ["Our DFT code, r²SCAN+rVV10 single point with Bader charges (10 atoms, 128 k-points, spin-polarised): 90 s on 4 vCPUs (Intel Xeon)."]}}